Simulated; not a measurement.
{"formula": "NaGaAs", "space_group": "C2/m", "property": "band gap", "method": {"name": "HSE06, without phonons or spin–orbit coupling, but for the values that name the coupling", "program": "dft", "known_error": "In our tests on 27 semiconductors to which it gave under 1 eV, HSE06 missed the measured gap by 0.2 eV on average."}, "notes": ["HSE06's band edges were sought on its k-mesh, at points where the ground state's bands lie at or near their edges, and where its own levels pointed to a narrower gap. So a place that symmetry doesn't fix is usually taken from those bands, and is only rough.", "Coordinates of k are in the reciprocal axes of the conventional cell."], "structure": {"cell": {"a": 9.753, "b": 4.002, "c": 7.22, "beta": 99.72}, "sites": [["Na", "4i", 0.1258, 0, 0.3418], ["Ga", "4i", 0.383, 0, 0.0494], ["As", "4i", 0.1771, 0, 0.7672]], "relaxed_in": "r²SCAN", "starting_structure": "a guess, made by putting other elements into another crystal's structure, and relaxing or resizing it with learned potentials"}, "values": {"band_gap_eV": 0.67, "gap_type": "indirect", "valence_top_at": "near k = (0.97, 0.08, 0)", "conduction_bottom_at": "near k = (0.55, 0, −0.14)", "least_direct_gap_eV": 0.98, "least_direct_gap_at": "near k = (0.61, 0, −0.14)", "band_gap_with_spin_orbit_eV": 0.66}, "ground_state": {"method": "r²SCAN", "program": "dft", "energy_above_hull_meV_per_atom": 0, "band_gap_eV": 0.46, "magnetic_order": "none"}, "notes_on_the_results": {"notes": ["The gap with spin–orbit coupling is HSE06's, less the 0.01 eV that the coupling takes from the gap in r²SCAN on this structure."]}, "run_times": {"this_property": ["HSE06 single point with band energies (6 atoms, 128 k-points, bands at 7 k-points): 29 s on 16 vCPUs (Intel Xeon).", "r²SCAN+SOC single point with band energies (6 atoms, 120 k-points, with a search for the band edges over many further k-points): 6 s on 16 vCPUs (AMD EPYC).", "Together these used 9.3 vCPU-minutes.", "Of these, the runs added for a study of the band edges with spin–orbit coupling (methods run: r²SCAN+SOC) used 96 vCPU-seconds.", "A calculation may also rest on runs that weren't added for it."]}}